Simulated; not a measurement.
{"material": "I4/mcm Hf₂Ge(101) on P-3m1 BaMg₂Bi₂(0001)", "family": "metals on semiconductors and insulators", "design": {"substrate": "BaMg2Bi2", "film": "Hf2Ge", "fit": 1}, "method": "One abrupt interface between two stoichiometric slabs in vacuum, at 0 K, with the film strained to the substrate. Indices are on the axes of each space group's standard setting. Each crystal was relaxed beforehand in r²SCAN+rVV10 in VASP. The learned potential PET-MAD ranked its faces and endings, and with D3 chose the arrangement, and but for magnetic metals and some other magnets set the film's thinning and inner displacements and each slab's far face, which DFT holds as they are. r²SCAN+rVV10 in our DFT code (PAW, 480 eV, dipole correction) relaxed up to 6 Å on each side of the interface, and the same atoms of each slab alone, for up to three pairs of endings. The values are those of the pair with the highest work of separation less the cost of its two cuts, which is the potential's less what the bare slabs gain in DFT. Band edges are those of the unstrained bulk crystals in HSE06, plus any spin–orbit shift, lined up by the atoms' potentials in each slab's middle, and followed to the interface along any field there. The spin–orbit shifts of BaMg₂Bi₂ are HSE06's own, on that build. They're how far the whole zone's edges move, against the mean potential, when the coupling is turned on.", "check_against_measurements": {"summary": "The barriers were compared with published measurements on 249 pairs, whatever face was measured and with a pair's two barriers related by its measured gap, and were 0.45 eV off for electrons and 0.53 for holes (root mean square), with the largest misses on wide gaps. Their differences between two substrates under one metal beat predicting none, though for electrons only narrowly without the gaps of over 5 eV, but those between two metals on one substrate didn't: they were 0.44 eV off against 0.38, though 70% of those measured at 0.2 eV or more had the right sign. The works were compared with those of 62 pairs, mostly from liquid drops on ceramics or glass and then raised by 28% (the median by which the solid metals' calculated surface energies exceed their liquids' measured surface tensions), and were 0.76 J/m² too high on average, most of all on nitrides, SiC and diamond, and their differences were worse than predicting none (1.04 against 0.54 J/m²). The dipole is unchecked. Where two metals' barriers were calculated to differ by 0.65 eV or more, the measured difference was typically a third of that, so a ranking of metals is the calculation's, and may not hold in real contacts. The 25 electron barriers that were calculated at 0.6 eV or less, with 1.5 eV or more for holes, were 0.5 eV too low on average. About a fifth of the library was added after this comparison: most of its magnets, ordered alloys and semimetals, every crystal of over 24 atoms, and those with Pr, Nd or a noble gas. Eleven electron barriers with those metals, seven of them Cr's, were then 0.77 eV off, or 0.43 without Cr on BN, which was 2.2 eV too low. Three more were stopped unfinished.", "properties": {"electron barrier": {"bar": "missed, with an error in a change of substrate of 0.63 eV, against a bar of 0.40 and 1.31 for predicting no change", "least_change_taken_as_resolved": "0.65 eV"}, "hole barrier": {"bar": "missed, with an error in a change of substrate of 0.80 eV, against a bar of 0.40 and 1.71 for predicting no change", "least_change_taken_as_resolved": "0.8 eV"}}, "failed": {"a barrier's change between two metals on one substrate": "an error of 0.44 eV, against a bar of 0.40 and 0.38 for predicting no change", "work of separation": "an error in a change of 1.04 J/m², against a bar of 0.45 and 0.54 for predicting no change"}}, "known_limit": "Against measurements of liquid metals on crystals with a gap, this method's works of separation did worse than predicting no change. They are those of ideal, clean faces, and can be many times the measured ones, above all on diamond, SiC and nitrides.", "warnings": ["Nothing tests how far the two crystals would react in time, or whether this interface could be grown. Other faces, endings or oxygen contents can give very different values."], "caution": "Some of these results are doubtful; see the notes after them.", "substrate": {"formula": "BaMg2Bi2", "space_group": "P-3m1", "lattice_lengths_A": [4.86, 4.86, 8.248], "face": "(0001)", "cells_in_the_ending": 1, "outer_planes_before_relaxing": "Mg, Bi at 0.9 Å", "on_the_relaxed_bare_face": "each element's outermost atom lies at a depth of 0.0 Å for Mg, 0.6 Å for Bi and 2.9 Å for Ba", "hse06_gap_eV": 0.49, "r2scan_rvv10_gap_without_spin_orbit_coupling_eV": 1.05, "spin_orbit_coupling_included": true, "bare_ionisation_energy_eV": 3.51, "bare_electron_affinity_eV": 3.02}, "film": {"formula": "Hf2Ge", "space_group": "I4/mcm", "lattice_lengths_A": [6.576, 6.576, 5.258], "face": "(101)", "cells_in_the_ending": 1, "outer_planes_before_relaxing": "Hf, Ge at 0.4 Å, Hf at 0.8 Å, Hf at 2.1 Å", "on_the_relaxed_bare_face": "each element's outermost atom lies at a depth of 0.0 Å for Hf and 0.0 Å for Ge", "note": "The lattice lengths are the unstrained crystal's, and the bare levels the strained film's.", "bare_work_function_eV": 3.6}, "fit": "5 cells of Hf₂Ge(101) on 7 of BaMg₂Bi₂(0001), with [10-1] along [1-100], in 143.2 Å² and 195 atoms; the film is strained by +3.5% and +0.0% in the plane and −0.8% along its normal", "values": {"electron_barrier_eV": 0.37, "hole_barrier_eV": 0.12, "work_of_separation_J_per_m2": 1.72, "shortest_distance_across_A": 2.65, "interface_dipole_eV": 0.21}, "standard_errors": {}, "definitions": {"electron_barrier_eV": "The substrate's conduction edge less the Fermi level.", "hole_barrier_eV": "The Fermi level less the substrate's valence edge.", "work_of_separation_J_per_m2": "The energy to part the interface into two relaxed slabs, with the film still strained.", "shortest_distance_across_A": "The shortest distance between an atom of the substrate and one of the film.", "interface_dipole_eV": "How far joining raises the film's levels against the substrate's, from where a common vacuum level puts them."}, "search": ["the learned potential PET-MAD, with D3's dispersion, relaxed 32 placings, and has a work of separation of 1.77 J/m² for this one", "BaMg₂Bi₂ ends, before relaxing and in one cell of its face, in Mg, Bi at 0.9 Å", "Hf₂Ge ends, before relaxing and in one cell of its face, in Hf, Ge at 0.4 Å, Hf at 0.8 Å, Hf at 2.1 Å"], "other_endings": [], "bonding": "shortest distance across 2.65 Å (Ge–Mg, the film's atom first); contacts within 1.17 times their covalent radii and 0.7 Å of both atoms' shortest: Ge–Mg 4.2 per nm² at 2.65–2.96 Å, Hf–Mg 16.1 per nm² at 2.99–3.36 Å, Hf–Bi 7.0 per nm² at 3.00–3.53 Å", "structure": {"cell_A": [[0.0, 8.419, 0.0], [-17.012, -4.209, 0.0], [0.0, 0.0, 48.0]], "symbols": "Mg Bi Ba Bi Mg Mg Bi Ba Bi Mg Mg Bi Ba Bi Mg Mg Bi Ba Bi Mg Mg Bi Ba Bi Mg Mg Bi Ba Bi Mg Mg Bi Ba Bi Mg Mg Bi Ba Bi Mg Mg Bi Ba Bi Mg Mg Bi Ba Bi Mg Mg Bi Ba Bi Mg Mg Bi Ba Bi Mg Mg Bi Ba Bi Mg Mg Bi Ba Bi Mg Mg Bi Ba Bi Mg Mg Bi Ba Bi Mg Mg Bi Ba Bi Mg Mg Bi Ba Bi Mg Mg Bi Ba Bi Mg Mg Bi Ba Bi Mg Mg Bi Ba Bi Mg Hf Ge Hf Hf Ge Hf Hf Ge Hf Hf Ge Hf Hf Ge Hf Hf Ge Hf Hf Ge Hf Hf Ge Hf Hf Ge Hf Hf Ge Hf Hf Ge Hf Hf Ge Hf Hf Ge Hf Hf Ge Hf Hf Ge Hf Hf Ge Hf Hf Ge Hf Hf Ge Hf Hf Ge Hf Hf Ge Hf Hf Ge Hf Hf Ge Hf Hf Ge Hf Hf Ge Hf Hf Ge Hf Hf Ge Hf Hf Ge Hf Hf Ge Hf Hf Ge Hf Hf Ge Hf", "substrate_atoms": 105, "positions_from_the_learned_potential_A": [[-12.15, 1.41, 6.54], [-14.58, 2.81, 7.09], [-14.58, 0.0, 9.39], [-12.15, 1.4, 11.6], [-14.58, 2.81, 12.53], [-12.15, 1.4, 14.54], [-14.58, 2.81, 15.48], [-14.58, -0.0, 17.66], [-12.15, 1.4, 19.84], [-14.58, 2.81, 20.78], [-12.15, 1.4, 22.79], [-14.58, 2.81, 23.72], [-14.61, 0.06, 26.06], [-12.15, 1.19, 28.32], [-13.12, 3.55, 29.64], [-7.29, 1.41, 6.54], [-9.72, 2.81, 7.09], [-9.72, 0.0, 9.39], [-7.29, 1.4, 11.6], [-9.72, 2.81, 12.53], [-7.29, 1.4, 14.54], [-9.72, 2.81, 15.48], [-9.72, 0.0, 17.66], [-7.29, 1.4, 19.84], [-9.72, 2.81, 20.78], [-7.29, 1.4, 22.79], [-9.72, 2.81, 23.72], [-9.82, -0.04, 25.76], [-7.41, 1.28, 27.73], [-9.67, 2.76, 28.76], [-9.72, 5.61, 6.54], [-12.15, -1.4, 7.09], [-12.15, 4.21, 9.39], [-9.72, 5.61, 11.6], [-12.15, -1.4, 12.53], [-9.72, 5.61, 14.54], [-12.15, -1.4, 15.48], [-12.15, 4.21, 17.66], [-9.72, 5.61, 19.84], [-12.15, -1.4, 20.78], [-9.72, 5.61, 22.79], [-12.15, -1.4, 23.72], [-12.24, 4.25, 25.97], [-9.66, 5.59, 27.99], [-9.76, -0.48, 29.65], [-2.43, 1.41, 6.54], [-4.86, 2.81, 7.09], [-4.86, 0.0, 9.39], [-2.43, 1.4, 11.6], [-4.86, 2.81, 12.53], [-2.43, 1.4, 14.54], [-4.86, 2.81, 15.48], [-4.86, 0.0, 17.66], [-2.43, 1.4, 19.84], [-4.86, 2.81, 20.78], [-2.43, 1.4, 22.79], [-4.86, 2.81, 23.72], [-4.78, -0.0, 25.83], [-2.57, 1.48, 28.33], [-5.32, 2.78, 28.98], [-4.86, 5.61, 6.54], [-7.29, -1.4, 7.09], [-7.29, 4.21, 9.39], [-4.86, 5.61, 11.6], [-7.29, -1.4, 12.53], [-4.86, 5.61, 14.54], [-7.29, -1.4, 15.48], [-7.29, 4.21, 17.66], [-4.86, 5.61, 19.84], [-7.29, -1.4, 20.78], [-4.86, 5.61, 22.79], [-7.29, -1.4, 23.72], [-7.27, 4.22, 25.78], [-4.7, 5.46, 27.86], [-6.92, -1.47, 28.73], [-14.58, -2.8, 6.54], [-0.0, 2.81, 7.09], [-17.01, -4.21, 9.39], [-14.58, -2.81, 11.6], [0.0, 2.81, 12.53], [-14.58, -2.81, 14.54], [0.0, 2.81, 15.48], [0.0, 0.0, 17.66], [-14.58, -2.81, 19.84], [0.0, 2.81, 20.78], [-14.58, -2.81, 22.79], [0.0, 2.81, 23.72], [-0.09, 0.07, 26.03], [-14.85, -2.74, 28.41], [-16.8, -0.86, 29.44], [-0.0, 5.61, 6.54], [-2.43, 7.02, 7.09], [-2.43, 4.21, 9.39], [0.0, 5.61, 11.6], [-2.43, 7.02, 12.53], [0.0, 5.61, 14.54], [-2.43, 7.02, 15.48], [-2.43, 4.21, 17.66], [0.0, 5.61, 19.84], [-2.43, 7.02, 20.78], [0.0, 5.61, 22.79], [-2.43, 7.02, 23.72], [-2.24, 4.19, 25.97], [-16.73, 1.74, 28.38], [-2.8, 7.27, 29.4], [-6.38, 1.97, 41.46], [-5.13, -0.55, 41.38], [-6.27, 5.36, 40.74], [-4.16, 3.68, 39.63], [-5.2, 1.05, 39.18], [-4.14, 6.87, 38.81], [-6.3, 5.33, 37.54], [-5.22, 2.73, 37.16], [-2.89, 4.34, 36.76], [-4.14, 6.96, 35.54], [-5.23, 4.36, 35.12], [-4.13, 1.77, 34.73], [-2.89, 4.4, 33.53], [-5.23, 6.06, 33.11], [-6.24, 3.41, 32.64], [-4.06, 1.75, 31.48], [-5.26, -0.73, 30.99], [-4.19, 4.99, 30.82], [-13.19, 1.97, 41.46], [-11.93, -0.55, 41.38], [-13.08, -3.06, 40.74], [-10.96, 3.68, 39.63], [-12.01, 1.05, 39.18], [-10.94, -1.54, 38.81], [-13.1, -3.08, 37.54], [-12.02, 2.73, 37.16], [-9.69, 4.34, 36.76], [-10.96, -1.44, 35.55], [-12.03, 4.38, 35.13], [-10.96, 1.79, 34.73], [-9.7, 4.46, 33.54], [-12.04, -2.33, 33.1], [-13.08, 3.45, 32.7], [-10.96, 1.87, 31.47], [-12.09, -0.77, 31.0], [-10.8, 5.14, 30.8], [-9.78, -2.24, 41.46], [-8.53, 3.66, 41.38], [-9.67, 1.15, 40.74], [-7.56, -0.52, 39.63], [-8.6, 5.25, 39.18], [-7.54, 2.66, 38.81], [-9.7, 1.12, 37.54], [-8.62, -1.47, 37.16], [-6.29, 0.13, 36.76], [-7.55, 2.76, 35.55], [-8.63, 0.18, 35.13], [-7.55, 6.01, 34.76], [-6.29, 0.22, 33.51], [-8.63, 1.88, 33.1], [-9.71, -0.72, 32.7], [-7.59, 6.08, 31.61], [-8.59, 3.52, 31.1], [-7.4, 0.96, 30.79], [-2.98, 6.18, 41.46], [-1.73, 3.66, 41.38], [-2.87, 1.15, 40.74], [-0.76, 7.89, 39.63], [-1.8, 5.25, 39.18], [-0.74, 2.66, 38.81], [-2.89, 1.12, 37.54], [-1.82, 6.94, 37.16], [-16.49, -4.07, 36.76], [-0.74, 2.75, 35.53], [-1.82, 0.15, 35.11], [-0.74, 5.99, 34.73], [-16.49, -4.0, 33.46], [-1.79, 1.81, 33.06], [-2.85, 7.58, 32.63], [-0.7, 5.97, 31.4], [-1.89, 3.48, 31.06], [-0.72, 0.75, 30.7], [-16.59, -2.24, 41.46], [-15.34, 3.66, 41.38], [-16.48, 1.15, 40.74], [-14.37, -0.52, 39.63], [-15.41, -3.16, 39.18], [-14.35, 2.66, 38.81], [-16.5, 1.12, 37.54], [-15.43, -1.47, 37.16], [-13.09, 0.13, 36.76], [-14.36, 2.75, 35.53], [-15.43, 0.15, 35.11], [-14.36, -2.42, 34.73], [-13.11, 0.25, 33.44], [-15.42, 1.83, 33.05], [-16.48, -0.8, 32.66], [-14.33, -2.39, 31.39], [-15.42, 3.42, 31.04], [-14.42, 0.8, 30.64]], "relaxed_positions_A": [[-12.15, 1.41, 6.54], [-14.58, 2.81, 7.09], [-14.58, 0.0, 9.39], [-12.15, 1.4, 11.6], [-14.58, 2.81, 12.53], [-12.15, 1.4, 14.54], [-14.58, 2.81, 15.48], [-14.58, 0.0, 17.66], [-12.15, 1.4, 19.84], [-14.58, 2.81, 20.78], [-12.15, 1.4, 22.79], [-14.58, 2.81, 23.72], [-14.63, 0.09, 26.05], [-12.13, 1.21, 28.33], [-13.16, 3.55, 29.68], [-7.29, 1.41, 6.54], [-9.72, 2.81, 7.09], [-9.72, 0.0, 9.39], [-7.29, 1.4, 11.6], [-9.72, 2.81, 12.53], [-7.29, 1.4, 14.54], [-9.72, 2.81, 15.48], [-9.72, 0.0, 17.66], [-7.29, 1.4, 19.84], [-9.72, 2.81, 20.78], [-7.29, 1.4, 22.79], [-9.72, 2.81, 23.72], [-9.82, -0.04, 25.76], [-7.41, 1.28, 27.73], [-9.67, 2.75, 28.76], [-9.72, 5.61, 6.54], [-12.15, -1.4, 7.09], [-12.15, 4.21, 9.39], [-9.72, 5.61, 11.6], [-12.15, -1.4, 12.53], [-9.72, 5.61, 14.54], [-12.15, -1.4, 15.48], [-12.15, 4.21, 17.66], [-9.72, 5.61, 19.84], [-12.15, -1.4, 20.78], [-9.72, 5.61, 22.79], [-12.15, -1.4, 23.72], [-12.22, 4.25, 25.96], [-9.63, 5.59, 28.01], [-9.79, -0.45, 29.67], [-2.43, 1.41, 6.54], [-4.86, 2.81, 7.09], [-4.86, 0.0, 9.39], [-2.43, 1.4, 11.6], [-4.86, 2.81, 12.53], [-2.43, 1.4, 14.54], [-4.86, 2.81, 15.48], [-4.86, 0.0, 17.66], [-2.43, 1.4, 19.84], [-4.86, 2.81, 20.78], [-2.43, 1.4, 22.79], [-4.86, 2.81, 23.72], [-4.78, -0.02, 25.83], [-2.58, 1.43, 28.32], [-5.32, 2.72, 29.0], [-4.86, 5.61, 6.54], [-7.29, -1.4, 7.09], [-7.29, 4.21, 9.39], [-4.86, 5.61, 11.6], [-7.29, -1.4, 12.53], [-4.86, 5.61, 14.54], [-7.29, -1.4, 15.48], [-7.29, 4.21, 17.66], [-4.86, 5.61, 19.84], [-7.29, -1.4, 20.78], [-4.86, 5.61, 22.79], [-7.29, -1.4, 23.72], [-7.27, 4.21, 25.77], [-4.74, 5.43, 27.88], [-6.94, -1.43, 28.74], [-14.58, -2.8, 6.54], [-0.0, 2.81, 7.09], [-17.01, -4.21, 9.39], [-14.58, -2.81, 11.6], [0.0, 2.81, 12.53], [-14.58, -2.81, 14.54], [0.0, 2.81, 15.48], [0.0, 0.0, 17.66], [-14.58, -2.81, 19.84], [0.0, 2.81, 20.78], [-14.58, -2.81, 22.79], [0.0, 2.81, 23.72], [-0.05, 0.08, 26.04], [-14.76, -2.63, 28.4], [-16.74, -0.83, 29.51], [-0.0, 5.61, 6.54], [-2.43, 7.02, 7.09], [-2.43, 4.21, 9.39], [0.0, 5.61, 11.6], [-2.43, 7.02, 12.53], [0.0, 5.61, 14.54], [-2.43, 7.02, 15.48], [-2.43, 4.21, 17.66], [0.0, 5.61, 19.84], [-2.43, 7.02, 20.78], [0.0, 5.61, 22.79], [-2.43, 7.02, 23.72], [-2.25, 4.18, 25.99], [-16.72, 1.8, 28.43], [-2.79, 7.22, 29.43], [-6.36, 1.96, 41.49], [-5.11, -0.56, 41.41], [-6.25, 5.35, 40.77], [-4.14, 3.67, 39.66], [-5.18, 1.03, 39.21], [-4.12, 6.86, 38.84], [-6.27, 5.32, 37.57], [-5.2, 2.72, 37.19], [-2.86, 4.33, 36.79], [-4.12, 6.95, 35.54], [-5.22, 4.37, 35.13], [-4.12, 1.76, 34.76], [-2.87, 4.41, 33.51], [-5.23, 6.05, 33.1], [-6.25, 3.41, 32.65], [-4.05, 1.74, 31.51], [-5.26, -0.7, 30.99], [-4.22, 4.97, 30.8], [-13.17, 1.96, 41.49], [-11.91, -0.56, 41.41], [-13.05, -3.07, 40.77], [-10.94, 3.67, 39.66], [-11.99, 1.03, 39.21], [-10.92, -1.56, 38.84], [-13.08, -3.1, 37.57], [-12.0, 2.72, 37.19], [-9.67, 4.33, 36.79], [-10.94, -1.45, 35.55], [-12.02, 4.38, 35.16], [-10.96, 1.78, 34.75], [-9.7, 4.47, 33.52], [-12.04, -2.33, 33.1], [-13.09, 3.47, 32.72], [-10.97, 1.88, 31.49], [-12.08, -0.75, 31.02], [-10.83, 5.16, 30.78], [-9.76, -2.25, 41.49], [-8.51, 3.65, 41.41], [-9.65, 1.14, 40.77], [-7.54, -0.54, 39.66], [-8.58, 5.24, 39.21], [-7.52, 2.65, 38.84], [-9.68, 1.11, 37.57], [-8.6, -1.49, 37.19], [-6.27, 0.12, 36.79], [-7.53, 2.75, 35.55], [-8.62, 0.17, 35.15], [-7.54, 6.0, 34.77], [-6.29, 0.22, 33.51], [-8.64, 1.89, 33.1], [-9.72, -0.71, 32.71], [-7.58, 6.08, 31.61], [-8.59, 3.54, 31.09], [-7.41, 0.97, 30.78], [-2.96, 6.17, 41.49], [-1.71, 3.65, 41.41], [-2.85, 1.14, 40.77], [-0.74, 7.88, 39.66], [-1.78, 5.24, 39.21], [-0.72, 2.65, 38.84], [-2.87, 1.11, 37.57], [-1.8, 6.93, 37.19], [-16.47, -4.09, 36.79], [-0.72, 2.74, 35.53], [-1.8, 0.15, 35.12], [-0.73, 5.97, 34.75], [-16.48, -3.99, 33.46], [-1.79, 1.81, 33.08], [-2.85, 7.59, 32.63], [-0.69, 5.96, 31.45], [-1.89, 3.5, 31.04], [-0.77, 0.75, 30.69], [-16.57, -2.25, 41.49], [-15.32, 3.65, 41.41], [-16.46, 1.14, 40.77], [-14.35, -0.54, 39.66], [-15.39, -3.18, 39.21], [-14.32, 2.65, 38.84], [-16.48, 1.11, 37.57], [-15.41, -1.49, 37.19], [-13.07, 0.12, 36.79], [-14.34, 2.75, 35.53], [-15.41, 0.16, 35.14], [-14.35, -2.44, 34.75], [-13.1, 0.25, 33.44], [-15.42, 1.83, 33.07], [-16.48, -0.8, 32.68], [-14.33, -2.38, 31.4], [-15.42, 3.44, 31.07], [-14.4, 0.81, 30.65]], "largest_force_eV_per_A": 0.019}, "notes_on_the_results": {"warnings": ["The joined cell has rearranged, moving an atom of Mg in BaMg₂Bi₂ by 2.6 Å, and another search could end elsewhere.", "The comparison with measurements had no search of the whole zone, and took every spin–orbit shift from r²SCAN, so it doesn't test how the edges of BaMg₂Bi₂ are found here."]}, "run_times": ["structure search with the learned potential PET-MAD and D3 (195 atoms): 170 s on 16 vCPUs (Intel Xeon).", "r²SCAN+rVV10 potentials and edges of a bulk crystal in our DFT code (5 atoms): 4 s on 16 vCPUs (AMD EPYC).", "HSE06 band edges of a bulk crystal in our DFT code (5 atoms): 9 s on 16 vCPUs (AMD EPYC).", "r²SCAN+rVV10 relaxation of a slab in our DFT code, 3 runs (90 to 195 atoms): 205 to 2,219 s each on 16 vCPUs (Intel Xeon).", "r²SCAN+rVV10 single point of a slab in our DFT code (195 atoms): 610 s on 60 vCPUs (Intel Xeon).", "r²SCAN+rVV10 single point of a slab in our DFT code, 2 runs (90 to 105 atoms): 195 to 312 s each on 16 vCPUs (Intel Xeon).", "HSE06 band edges of BaMg₂Bi₂, at listed points and over the zone, in our DFT code (5 atoms): 14 s on 16 vCPUs (Intel Xeon).", "HSE06 band edges of BaMg₂Bi₂ over the zone, without and with spin–orbit coupling, each started from r²SCAN, in our DFT code (5 atoms): 392 s on 16 vCPUs (Intel Xeon)."]}